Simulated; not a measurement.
{"formula": "LaPd2PtGe", "space_group": "I4mm", "property": "orbital make-up of the electronic states", "method": {"name": "r²SCAN, with Löwdin's projections of the states", "program": "our DFT code", "known_error": "In our tests on 61 crystals, our DFT code and VASP agreed within 0.05 eV on a centre and 1 point on a share nine times in ten, but another choice of orbitals often changes a share by 10 to 60% of itself, and typically moves a centre by 0.1 eV, or by 0.3 for an early metal's d and 0.7 for a metal's p."}, "notes": ["Our DFT code projects the states on free atoms' orbitals, made orthogonal by Löwdin's method, and our own script averages over energy, so counts and shares are approximate.", "A shell's centre is the mean energy of the middle 80% of its filled states, over all its element's atoms, and its marks are the means around their 10% and 90% points. Its count includes its share of the bonds, so a formally empty shell has one too.", "Energies are from the Fermi level, and states are counted down to −12 eV, or −17 for La 5d, Ge 4s and Ge 4p. A shell may have gaps between its marks, so its centre is a mean and needn't be a level. Weight in a distant band can pull a mark far out, and the centre too.", "Densities of states are of both spins, and are converged to about 5%, except beside narrow peaks and in dips. Those at the Fermi level are averaged over about 0.1 eV, so beside a steep edge they take in its tail.", "The rest of the states lies in shells that aren't named, such as most elements' outer s, or in no orbital, as between the atoms. Most metals' empty p shells aren't projected on, so their neighbours' counts and shares take in part of that weight.", "The d shell of La is wide enough to take in part of the neighbours' states, so its weight in the filled states and at the Fermi level can be too high.", "The f shell of La is empty in the free atom, so its count is mixed in from other states, and its weight in the filled states and at the Fermi level depends much on the projection.", "These states are calculated without spin–orbit coupling, which would split Pt 5d."], "values": {"filled_shells": {"La 5d": {"electrons_per_atom": 2.0, "centre_eV": -3.07, "lower_mark_eV": -6.5, "upper_mark_eV": -0.4}, "La 4f": {"electrons_per_atom": 0.2, "centre_eV": -2.39, "lower_mark_eV": -4.7, "upper_mark_eV": -0.3}, "Pd 4d": {"electrons_per_atom": 9.3, "centre_eV": -3.29, "lower_mark_eV": -5.0, "upper_mark_eV": -1.8}, "Pt 5d": {"electrons_per_atom": 8.9, "centre_eV": -3.56, "lower_mark_eV": -5.0, "upper_mark_eV": -1.9}, "Ge 4s": {"electrons_per_atom": 1.4, "centre_eV": -9.4, "lower_mark_eV": -10.2, "upper_mark_eV": -3.1}, "Ge 4p": {"electrons_per_atom": 2.7, "centre_eV": -3.78, "lower_mark_eV": -5.6, "upper_mark_eV": -0.6}}, "states_at_the_fermi_level_per_eV_per_atom": 0.5, "mean_states_per_eV_per_atom_in_ranges_from_the_fermi_level": {"−1.5 to 0 eV": 0.42, "−0.3 to 0 eV": 0.5, "0 to 0.3 eV": 0.53, "0 to 1.5 eV": 0.57}, "shares_at_the_fermi_level_percent": {"La 5d": 23, "Pd 4d": 22, "Ge 4p": 21, "Pt 5d": 9, "La 4f": 4, "Ge 4s": 2, "the rest": 20}, "states_at_the_fermi_level_per_eV_per_atom_of_its_element": {"La 5d": 0.57, "La 4f": 0.09, "Pd 4d": 0.27, "Pt 5d": 0.23, "Ge 4s": 0.048, "Ge 4p": 0.52}}, "structure": {"cell": {"a": 4.142, "c": 11.253}, "sites": [["La", "2a", 0, 0, 0], ["Pd", "4b", 0, 0.5, 0.2446], ["Pt", "2a", 0, 0, 0.5795], ["Ge", "2a", 0, 0, 0.364]], "relaxed_in": "r²SCAN", "starting_structure": "a guess, made by putting other elements into another crystal's structure, and relaxing or resizing it with learned potentials"}, "ground_state": {"method": "r²SCAN", "program": "our DFT code", "energy_above_hull_meV_per_atom": 0, "magnetic_order": "none"}, "notes_on_the_results": {"notes": ["Within 1.5 eV of the Fermi level the density of states, per eV and atom and averaged over about 0.1 eV, is highest (0.73) at +1.10 eV. Within 1.5 eV of the Fermi level it is lowest (0.25) at −0.65 eV."]}, "run_times": {"this_property": ["Our DFT code, r²SCAN single point with density of states (5 atoms, 9×9×9 k-mesh, 17×17×17 k-mesh for the density of states): 73 s on 4 vCPUs (AMD EPYC)."]}}